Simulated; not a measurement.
{"formula": "MgCu2In2", "space_group": "P-3m1", "property": "orbital make-up of the electronic states", "method": {"name": "r²SCAN, with Löwdin's projections of the states", "program": "our DFT code", "known_error": "In our tests on 61 crystals, our DFT code and VASP agreed within 0.05 eV on a centre and 1 point on a share nine times in ten, but another choice of orbitals often changes a share by 10 to 60% of itself, and typically moves a centre by 0.1 eV, or by 0.3 for an early metal's d and 0.7 for a metal's p."}, "notes": ["Our DFT code projects the states on free atoms' orbitals, made orthogonal by Löwdin's method, and our own script averages over energy, so counts and shares are approximate.", "A shell's centre is the mean energy of the middle 80% of its filled states, over all its element's atoms, and its marks are the means around their 10% and 90% points. Its count includes its share of the bonds, so a formally empty shell has one too.", "Energies are from the Fermi level, and states are counted down to −12 eV, or −17 for In 5s and In 5p. A shell may have gaps between its marks, so its centre is a mean and needn't be a level. Weight in a distant band can pull a mark far out, and the centre too.", "Densities of states are of both spins, and are converged to about 5%, except beside narrow peaks and in dips. Those at the Fermi level are averaged over about 0.1 eV, so beside a steep edge they take in its tail.", "The rest of the states lies in shells that aren't named, such as most elements' outer s, or in no orbital, as between the atoms. Most metals' empty p shells aren't projected on, so their neighbours' counts and shares take in part of that weight.", "These states are calculated without spin–orbit coupling, which would split In 5p."], "caution": "The crystal's structure or ground state is in some doubt; see the notes after the results.", "values": {"filled_shells": {"Cu 3d": {"electrons_per_atom": 9.8, "centre_eV": -3.73, "lower_mark_eV": -4.4, "upper_mark_eV": -3.1}, "In 5s": {"electrons_per_atom": 1.2, "centre_eV": -6.36, "lower_mark_eV": -9.1, "upper_mark_eV": -2.1}, "In 5p": {"electrons_per_atom": 2.7, "centre_eV": -3.45, "lower_mark_eV": -7.3, "upper_mark_eV": -0.8}}, "states_at_the_fermi_level_per_eV_per_atom": 0.17, "mean_states_per_eV_per_atom_in_ranges_from_the_fermi_level": {"−1.5 to 0 eV": 0.25, "−0.3 to 0 eV": 0.18, "0 to 0.3 eV": 0.17, "0 to 1.5 eV": 0.26}, "shares_at_the_fermi_level_percent": {"In 5p": 61, "Cu 3d": 10, "In 5s": 5, "the rest": 24}, "states_at_the_fermi_level_per_eV_per_atom_of_its_element": {"Cu 3d": 0.042, "In 5s": 0.024, "In 5p": 0.27}}, "structure": {"cell": {"a": 4.49, "c": 5.225}, "sites": [["Mg", "1a", 0, 0, 0], ["Cu", "2d", "1/3", "2/3", 0.142], ["In", "2d", "1/3", "2/3", 0.648]], "relaxed_in": "r²SCAN", "starting_structure": "a guess, made by putting other elements into another crystal's structure, and relaxing or resizing it with learned potentials"}, "ground_state": {"method": "r²SCAN", "program": "our DFT code", "energy_above_hull_meV_per_atom": 0, "magnetic_order": "none"}, "notes_on_the_results": {"notes": ["Within 1.5 eV of the Fermi level the density of states, per eV and atom and averaged over about 0.1 eV, is highest (0.44) at the lower end of that range. Within 1.5 eV of the Fermi level it is lowest (0.15) at +0.30 eV.", "The remaining notes are on the crystal's structure and ground state.", "Learned potentials relaxed some other structures of this formula and put them higher, and DFT didn't calculate them, so one may still be lower."]}, "run_times": {"this_property": ["Our DFT code, r²SCAN single point with density of states (5 atoms, 567 k-points, 3,757-point k-mesh for the density of states): 24 s on 4 vCPUs (AMD EPYC)."]}}